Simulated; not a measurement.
{"material": "C2/c Nb₂O₅(001) on Pm-3m ScF₃(110)", "family": "junctions of semiconductors and insulators", "design": {"substrate": "ScF3", "film": "Nb2O5", "fit": 1}, "method": "One abrupt interface between two stoichiometric slabs in vacuum, at 0 K, with the film strained to the substrate. Indices are on the axes of each space group's standard setting. Each crystal was relaxed beforehand in r²SCAN+rVV10 in VASP. The learned potential PET-MAD ranked its faces and endings, and with D3 chose the arrangement, and but for magnetic metals and some other magnets set the film's thinning and inner displacements and each slab's far face, which DFT holds as they are. r²SCAN+rVV10 in our DFT code (PAW, 480 eV, dipole correction) relaxed up to 6 Å on each side of the interface, and the same atoms of each slab alone, for up to three pairs of endings. The values are those of the pair with the highest work of separation less the cost of its two cuts, which is the potential's less what the bare slabs gain in DFT. Band edges are those of the unstrained bulk crystals in HSE06, plus any spin–orbit shift from r²SCAN in VASP, lined up by the atoms' potentials in each slab's middle, and followed to the interface along any field there.", "check_against_measurements": {"summary": "The valence offsets were compared with published measurements on 103 pairs, whatever face was measured, and the conduction offsets on 40, many of them derived from measured gaps. They were 0.91 and 0.93 eV off (root mean square). Half of the valence offsets were within 0.38 eV, but 19 missed by over 1 eV, and the worst by 3.9 eV. Sorted afterwards, those with a face that is said to be made neutral by a partly filled plane, or with a warning of a field, did no better than predicting no change, and those with a gap of over 6 eV were about 1.2 eV off. The work and the dipole are unchecked. About a fifth of the library was added after this comparison: most of its magnets, ordered alloys and semimetals, every crystal of over 24 atoms, and those with Pr, Nd or a noble gas.", "properties": {"valence offset": {"bar": "missed, with a mean error in a change of 0.92 eV, against a bar of 0.35 and 1.76 for predicting no change", "least_change_taken_as_resolved": "0.95 eV"}, "conduction offset": {"bar": "missed, with a mean error in a change of 0.70 eV, against a bar of 0.35 and 1.42 for predicting no change", "least_change_taken_as_resolved": "0.95 eV"}}}, "known_limit": "Our DFT code often warns that a k-mesh, which is shifted off Γ, lacks the crystal's symmetry. For 107 bulk crystals with that warning, the HSE06 gaps were within 0.1 eV of VASP's. Its effect on the slabs is untested.", "warnings": ["Nothing tests how far the two crystals would react in time, or whether this interface could be grown. Other faces, endings or oxygen contents can give very different values."], "caution": "Some of these results are doubtful; see the notes after them.", "substrate": {"formula": "ScF3", "space_group": "Pm-3m", "lattice_lengths_A": [4.032, 4.032, 4.032], "face": "(110)", "cells_in_the_ending": 1, "outer_planes_before_relaxing": "F, ScF at 1.4 Å, F₂ at 2.9 Å (the cut goes through a plane of F₂, and leaves it partly filled, with F)", "on_the_relaxed_bare_face": "each element's outermost atom lies at a depth of 0.0 Å for F and 1.8 Å for Sc", "hse06_gap_eV": 8.79, "r2scan_rvv10_gap_without_spin_orbit_coupling_eV": 6.98, "spin_orbit_coupling_included": false, "bare_ionisation_energy_eV": 12.94, "bare_electron_affinity_eV": 4.15}, "film": {"formula": "Nb2O5", "space_group": "C2/c", "lattice_lengths_A": [12.77, 4.868, 5.545], "face": "(001)", "cells_in_the_ending": 1, "outer_planes_before_relaxing": "O, O at 0.9 Å, Nb₂O at 1.5 Å, O at 2.2 Å", "on_the_relaxed_bare_face": "each element's outermost atom lies at a depth of 0.0 Å for O and 1.4 Å for Nb", "note": "The lattice lengths are the unstrained crystal's, and the bare levels the strained film's.", "hse06_gap_eV": 4.11, "r2scan_rvv10_gap_without_spin_orbit_coupling_eV": 3.09, "spin_orbit_coupling_included": true, "bare_ionisation_energy_eV": 8.74, "bare_electron_affinity_eV": 4.64}, "fit": "3 cells of Nb₂O₅(001) on 4 of ScF₃(110), with [1-10] along [1-11], in 91.9 Å² and 259 atoms; the film is strained by +3.1% and −4.4% in the plane and +0.8% along its normal", "values": {"valence_offset_eV": 2.19, "conduction_offset_eV": -2.5, "work_of_separation_J_per_m2": 1.39, "shortest_distance_across_A": 2.0, "interface_dipole_eV": -2.01, "alignment": "straddling (type I), with the lower conduction edge in Nb₂O₅ and the higher valence edge in Nb₂O₅"}, "standard_errors": {}, "definitions": {"valence_offset_eV": "The film's valence edge less the substrate's.", "conduction_offset_eV": "The film's conduction edge less the substrate's.", "work_of_separation_J_per_m2": "The energy to part the interface into two relaxed slabs, with the film still strained.", "shortest_distance_across_A": "The shortest distance between an atom of the substrate and one of the film.", "interface_dipole_eV": "How far joining raises the film's levels against the substrate's, from where a common vacuum level puts them."}, "search": ["the learned potential PET-MAD, with D3's dispersion, relaxed 32 placings, and has a work of separation of 1.34 J/m² for this one", "ScF₃ ends, before relaxing and in one cell of its face, in F, ScF at 1.4 Å, F₂ at 2.9 Å (the cut goes through a plane of F₂, and leaves it partly filled, with F)", "Nb₂O₅ ends, before relaxing and in one cell of its face, in O, O at 0.9 Å, Nb₂O at 1.5 Å, O at 2.2 Å"], "other_endings": [], "bonding": "shortest distance across 2.00 Å (Nb–F, the film's atom first); contacts within 1.17 times their covalent radii and 0.7 Å of both atoms' shortest: Nb–F 5.4 per nm² at 2.00–2.23 Å, O–Sc 7.6 per nm² at 2.11–2.72 Å", "structure": {"cell_A": [[4.032, 5.701, 0.0], [-12.095, 5.701, 0.0], [0.0, 0.0, 53.76]], "symbols": "F Sc F F F Sc F F F Sc F F F Sc F F F Sc F F F Sc F F F Sc F F F Sc F F F Sc F F F Sc F F F Sc F F F Sc F F F Sc F F F Sc F F F Sc F F F Sc F F F Sc F F F Sc F F F Sc F F F Sc F F F Sc F F F Sc F F F Sc F F F Sc F F F Sc F F F Sc F F F Sc F F F Sc F F O O Nb O Nb O O O O Nb O Nb O O O O Nb O Nb O O O O Nb O Nb O O O O Nb O Nb O O O O Nb O Nb O O O O Nb O Nb O O O O Nb O Nb O O O O Nb O Nb O O O O Nb O Nb O O O O Nb O Nb O O O O Nb O Nb O O O O Nb O Nb O O O O Nb O Nb O O O O Nb O Nb O O O O Nb O Nb O O O O Nb O Nb O O O O Nb O Nb O O O O Nb O Nb O O O O Nb O Nb O O O O Nb O Nb O O", "substrate_atoms": 112, "positions_from_the_learned_potential_A": [[-8.06, 6.42, 7.32], [-8.06, 5.71, 9.01], [-6.04, 5.47, 9.04], [-8.06, 9.79, 10.24], [-8.06, 7.08, 10.41], [-8.06, 8.56, 11.8], [-6.04, 8.55, 11.83], [-8.06, 7.13, 13.22], [-8.06, 9.98, 13.22], [-8.06, 5.7, 14.64], [-6.05, 5.7, 14.64], [-8.06, 9.98, 16.07], [-8.06, 7.13, 16.07], [-8.06, 8.55, 17.49], [-6.05, 8.55, 17.49], [-8.06, 7.13, 18.92], [-8.06, 9.98, 18.92], [-8.06, 5.7, 20.34], [-6.05, 5.7, 20.34], [-8.06, 9.98, 21.77], [-8.06, 7.13, 21.77], [-8.09, 8.55, 23.17], [-6.06, 8.55, 23.22], [-8.19, 7.06, 24.5], [-8.38, 10.0, 24.55], [-8.13, 5.57, 25.83], [-6.08, 5.58, 25.38], [-7.36, 7.11, 26.91], [-4.03, 6.42, 7.32], [-4.03, 5.71, 9.01], [-2.01, 5.47, 9.04], [-8.06, 4.08, 10.24], [-4.03, 7.08, 10.41], [-4.03, 8.56, 11.8], [-6.04, 2.85, 11.83], [-4.03, 7.13, 13.22], [-8.06, 4.28, 13.22], [-4.03, 5.7, 14.64], [-2.02, 5.7, 14.64], [-8.06, 4.28, 16.07], [-4.03, 7.13, 16.07], [-4.03, 8.55, 17.49], [-2.02, 8.55, 17.49], [-4.03, 7.13, 18.92], [-8.06, 4.28, 18.92], [-4.03, 5.7, 20.34], [-2.02, 5.7, 20.34], [-8.06, 4.28, 21.77], [-4.03, 7.13, 21.77], [-4.03, 8.54, 23.16], [-6.04, 2.89, 23.13], [-4.02, 6.92, 24.32], [-7.94, 3.81, 24.9], [-4.07, 5.79, 25.88], [-2.05, 5.61, 25.77], [-5.04, 5.54, 27.66], [-0.0, 0.72, 7.32], [0.01, 0.01, 9.01], [-10.07, 5.47, 9.04], [-0.0, 4.08, 10.24], [0.0, 1.38, 10.41], [0.0, 2.85, 11.8], [-10.08, 8.55, 11.83], [-0.0, 1.43, 13.22], [-0.0, 4.28, 13.22], [0.0, 0.0, 14.64], [-10.08, 5.7, 14.64], [-0.0, 4.28, 16.07], [0.0, 1.43, 16.07], [0.0, 2.85, 17.49], [2.02, 2.85, 17.49], [0.0, 1.43, 18.92], [-0.0, 4.28, 18.92], [0.0, 0.0, 20.34], [-10.08, 5.7, 20.34], [0.0, 4.28, 21.77], [0.0, 1.43, 21.77], [0.01, 2.86, 23.24], [-10.1, 8.45, 23.09], [0.0, 1.49, 24.85], [0.23, 4.35, 24.57], [-11.63, 5.54, 25.89], [-10.01, 5.22, 24.8], [-7.95, 9.67, 27.16], [-0.0, 6.42, 7.32], [0.01, 5.71, 9.01], [2.02, 5.47, 9.04], [-4.03, 4.08, 10.24], [0.0, 7.08, 10.41], [-4.03, 2.85, 11.8], [-2.01, 2.85, 11.83], [0.0, 7.13, 13.22], [-4.03, 4.28, 13.22], [0.0, 5.7, 14.64], [2.02, 5.7, 14.64], [-4.03, 4.28, 16.07], [-0.0, 7.13, 16.07], [-4.03, 2.85, 17.49], [-2.02, 2.85, 17.49], [-0.0, 7.13, 18.92], [-4.03, 4.28, 18.92], [0.0, 5.7, 20.34], [2.02, 5.7, 20.34], [-4.03, 4.28, 21.77], [-0.0, 7.13, 21.77], [-4.03, 2.84, 23.21], [-2.0, 2.87, 23.23], [-0.02, 6.98, 24.47], [-4.0, 4.06, 24.83], [-0.01, 5.74, 26.06], [2.03, 5.36, 26.65], [-3.28, 2.01, 26.8], [-3.0, 4.83, 46.44], [-5.38, 5.98, 45.56], [-3.39, 5.73, 45.06], [-8.81, 5.32, 45.31], [-7.07, 6.02, 44.78], [-7.18, 7.77, 44.18], [0.64, 1.15, 43.74], [-6.77, 5.17, 43.25], [-4.26, 6.21, 42.81], [-10.87, 6.12, 42.16], [-9.02, 6.62, 42.23], [-5.2, 4.42, 42.16], [-6.19, 7.65, 41.51], [-4.46, 9.63, 40.96], [-5.74, 5.19, 40.63], [-10.74, 5.28, 40.1], [-8.99, 4.75, 39.42], [-7.88, 6.31, 39.46], [-6.03, 6.84, 39.49], [-3.3, 4.84, 38.8], [-7.55, 3.91, 38.28], [-5.49, 6.09, 37.93], [-9.74, 5.15, 37.41], [-9.7, 6.96, 36.72], [-7.85, 7.49, 36.75], [-4.05, 5.25, 36.79], [0.38, 0.9, 36.11], [-7.31, 4.81, 35.57], [-4.52, 6.04, 35.24], [-9.53, 6.14, 34.7], [-7.78, 5.6, 34.02], [-6.67, 7.16, 34.06], [-4.82, 7.69, 34.09], [-4.77, 9.5, 33.4], [-6.32, 4.75, 32.89], [-4.27, 6.93, 32.54], [-8.52, 6.03, 32.02], [-5.79, 4.02, 31.33], [-3.93, 4.53, 31.31], [-5.48, 9.92, 31.38], [-7.82, 3.69, 30.69], [-6.07, 5.62, 30.2], [-10.1, 5.02, 29.84], [-8.3, 6.95, 29.39], [-6.64, 6.42, 28.67], [-5.54, 8.01, 28.69], [-10.45, 6.62, 28.71], [-7.56, 4.66, 27.87], [-9.87, 5.94, 27.09], [-0.31, 1.03, 46.44], [-2.69, 2.18, 45.56], [-0.7, 1.93, 45.06], [-2.09, 7.22, 45.31], [-4.38, 2.22, 44.78], [-4.5, 3.97, 44.18], [-4.74, 8.75, 43.74], [-0.05, 7.07, 43.25], [-1.57, 2.41, 42.81], [-4.15, 8.02, 42.16], [-2.3, 8.52, 42.23], [1.52, 6.32, 42.16], [-3.5, 3.85, 41.51], [-1.78, 5.83, 40.96], [0.98, 7.09, 40.63], [-4.02, 7.18, 40.1], [-2.27, 6.65, 39.42], [-5.2, 2.51, 39.46], [-3.34, 3.04, 39.49], [-0.61, 1.04, 38.8], [-0.83, 5.81, 38.28], [-2.81, 2.28, 37.93], [-3.02, 7.05, 37.41], [-2.98, 8.86, 36.72], [-5.16, 3.69, 36.75], [-1.36, 1.45, 36.79], [-4.99, 8.51, 36.11], [-0.59, 6.71, 35.57], [-1.84, 2.24, 35.24], [-2.81, 8.04, 34.7], [-1.06, 7.5, 34.02], [-3.98, 3.36, 34.06], [-2.13, 3.89, 34.09], [-2.09, 5.7, 33.4], [0.36, 6.68, 32.84], [-1.58, 3.12, 32.55], [-1.82, 7.9, 31.98], [0.9, 5.86, 31.31], [-1.24, 0.69, 31.33], [-2.85, 6.13, 31.36], [-1.1, 5.55, 30.71], [-3.35, 1.84, 30.12], [-3.33, 6.91, 29.81], [-5.68, 3.14, 29.18], [-4.04, 2.45, 28.6], [-2.88, 4.03, 28.44], [-3.68, 8.51, 28.5], [-0.84, 6.4, 28.05], [-3.44, 7.57, 27.03], [-5.68, 8.63, 46.44], [-8.06, 9.78, 45.56], [-6.07, 9.53, 45.06], [0.6, 3.42, 45.31], [2.34, 4.12, 44.78], [2.22, 5.87, 44.18], [-2.05, 4.95, 43.74], [-9.45, 8.97, 43.25], [-6.94, 10.01, 42.81], [-1.46, 4.22, 42.16], [0.38, 4.72, 42.23], [-7.88, 8.22, 42.16], [3.22, 5.75, 41.51], [0.91, 2.03, 40.96], [-8.42, 8.99, 40.63], [-1.33, 3.38, 40.1], [0.42, 2.85, 39.42], [1.52, 4.41, 39.46], [3.38, 4.94, 39.49], [-5.99, 8.64, 38.8], [-10.24, 7.71, 38.28], [-8.18, 9.89, 37.93], [-0.34, 3.25, 37.41], [-0.29, 5.06, 36.72], [1.56, 5.59, 36.75], [-6.74, 9.05, 36.79], [-2.3, 4.71, 36.11], [-10.0, 8.61, 35.57], [-7.21, 9.84, 35.24], [-0.12, 4.24, 34.7], [1.63, 3.7, 34.02], [2.74, 5.26, 34.06], [-11.54, 5.79, 34.09], [0.6, 1.9, 33.4], [-9.05, 8.59, 32.85], [-6.94, 10.76, 32.55], [0.87, 4.1, 32.02], [-8.44, 7.85, 31.31], [-6.6, 8.35, 31.39], [-0.16, 2.23, 31.44], [-10.51, 7.48, 30.71], [-8.67, 9.49, 30.09], [-0.68, 3.03, 29.87], [1.1, 5.06, 29.34], [2.67, 4.39, 28.55], [-0.11, 0.47, 28.35], [-1.07, 4.55, 28.7], [1.9, 2.75, 28.11], [-0.34, 4.01, 27.18]], "relaxed_positions_A": [[-8.06, 6.42, 7.32], [-8.06, 5.71, 9.01], [-6.04, 5.47, 9.04], [-8.06, 9.79, 10.24], [-8.06, 7.08, 10.41], [-8.06, 8.56, 11.8], [-6.04, 8.55, 11.83], [-8.06, 7.13, 13.22], [-8.06, 9.98, 13.22], [-8.06, 5.7, 14.64], [-6.05, 5.7, 14.64], [-8.06, 9.98, 16.07], [-8.06, 7.13, 16.07], [-8.06, 8.55, 17.49], [-6.05, 8.55, 17.49], [-8.06, 7.13, 18.92], [-8.06, 9.98, 18.92], [-8.06, 5.7, 20.34], [-6.05, 5.7, 20.34], [-8.06, 9.98, 21.77], [-8.06, 7.13, 21.77], [-8.09, 8.54, 23.16], [-6.06, 8.56, 23.23], [-8.17, 7.07, 24.5], [-8.39, 10.0, 24.54], [-8.12, 5.56, 25.8], [-6.07, 5.58, 25.36], [-7.34, 7.1, 26.9], [-4.03, 6.42, 7.32], [-4.03, 5.71, 9.01], [-2.01, 5.47, 9.04], [-8.06, 4.08, 10.24], [-4.03, 7.08, 10.41], [-4.03, 8.56, 11.8], [-6.04, 2.85, 11.83], [-4.03, 7.13, 13.22], [-8.06, 4.28, 13.22], [-4.03, 5.7, 14.64], [-2.02, 5.7, 14.64], [-8.06, 4.28, 16.07], [-4.03, 7.13, 16.07], [-4.03, 8.55, 17.49], [-2.02, 8.55, 17.49], [-4.03, 7.13, 18.92], [-8.06, 4.28, 18.92], [-4.03, 5.7, 20.34], [-2.02, 5.7, 20.34], [-8.06, 4.28, 21.77], [-4.03, 7.13, 21.77], [-4.03, 8.54, 23.16], [-6.04, 2.9, 23.14], [-4.0, 6.91, 24.31], [-7.93, 3.79, 24.92], [-4.07, 5.78, 25.88], [-2.04, 5.6, 25.77], [-5.05, 5.53, 27.65], [-0.0, 0.72, 7.32], [0.01, 0.01, 9.01], [-10.07, 5.47, 9.04], [-0.0, 4.08, 10.24], [0.0, 1.38, 10.41], [0.0, 2.85, 11.8], [-10.08, 8.55, 11.83], [0.0, 1.43, 13.22], [0.0, 4.28, 13.22], [0.0, 0.0, 14.64], [-10.08, 5.7, 14.64], [0.0, 4.28, 16.07], [0.0, 1.43, 16.07], [0.0, 2.85, 17.49], [2.02, 2.85, 17.49], [0.0, 1.43, 18.92], [0.0, 4.28, 18.92], [0.0, 0.0, 20.34], [-10.08, 5.7, 20.34], [0.0, 4.28, 21.77], [0.0, 1.43, 21.77], [0.01, 2.87, 23.23], [-10.1, 8.45, 23.09], [0.02, 1.47, 24.82], [0.23, 4.35, 24.56], [-11.59, 5.53, 25.84], [-9.98, 5.22, 24.74], [-7.95, 9.69, 27.14], [-0.0, 6.42, 7.32], [0.01, 5.71, 9.01], [2.02, 5.47, 9.04], [-4.03, 4.08, 10.24], [0.0, 7.08, 10.41], [-4.03, 2.85, 11.8], [-2.01, 2.85, 11.83], [0.0, 7.13, 13.22], [-4.03, 4.28, 13.22], [0.0, 5.7, 14.64], [2.02, 5.7, 14.64], [-4.03, 4.28, 16.07], [0.0, 7.13, 16.07], [-4.03, 2.85, 17.49], [-2.02, 2.85, 17.49], [0.0, 7.13, 18.92], [-4.03, 4.28, 18.92], [0.0, 5.7, 20.34], [2.02, 5.7, 20.34], [-4.03, 4.28, 21.77], [0.0, 7.13, 21.77], [-4.03, 2.84, 23.2], [-2.0, 2.86, 23.24], [-0.03, 6.98, 24.46], [-3.99, 4.06, 24.83], [-0.0, 5.75, 26.04], [2.01, 5.38, 26.67], [-3.28, 2.04, 26.78], [-3.02, 4.82, 46.42], [-5.4, 5.97, 45.54], [-3.41, 5.73, 45.04], [-8.83, 5.32, 45.3], [-7.09, 6.02, 44.76], [-7.21, 7.77, 44.16], [0.61, 1.15, 43.72], [-6.79, 5.16, 43.24], [-4.28, 6.2, 42.79], [-10.89, 6.11, 42.15], [-9.05, 6.62, 42.21], [-5.22, 4.42, 42.14], [-6.21, 7.65, 41.49], [-4.49, 9.63, 40.94], [-5.76, 5.18, 40.62], [-10.76, 5.28, 40.08], [-9.01, 4.74, 39.4], [-7.9, 6.3, 39.45], [-6.05, 6.83, 39.47], [-3.32, 4.84, 38.78], [-7.57, 3.9, 38.26], [-5.52, 6.08, 37.91], [-9.77, 5.15, 37.39], [-9.72, 6.96, 36.7], [-7.87, 7.49, 36.73], [-4.07, 5.25, 36.77], [0.36, 0.9, 36.09], [-7.33, 4.81, 35.55], [-4.55, 6.04, 35.22], [-9.55, 6.14, 34.68], [-7.8, 5.6, 34.0], [-6.69, 7.16, 34.05], [-4.84, 7.69, 34.07], [-4.8, 9.5, 33.38], [-6.34, 4.74, 32.88], [-4.28, 6.93, 32.53], [-8.52, 6.02, 32.0], [-5.8, 4.01, 31.32], [-3.93, 4.5, 31.3], [-5.49, 9.9, 31.36], [-7.83, 3.67, 30.69], [-6.08, 5.62, 30.19], [-10.09, 5.02, 29.82], [-8.31, 6.95, 29.37], [-6.63, 6.43, 28.67], [-5.54, 8.02, 28.69], [-10.42, 6.63, 28.69], [-7.55, 4.65, 27.86], [-9.87, 5.93, 27.06], [-0.33, 1.02, 46.42], [-2.71, 2.17, 45.54], [-0.72, 1.92, 45.04], [-2.11, 7.22, 45.3], [-4.41, 2.22, 44.76], [-4.52, 3.97, 44.16], [-4.76, 8.75, 43.72], [-0.07, 7.06, 43.24], [-1.59, 2.4, 42.79], [-4.17, 8.01, 42.15], [-2.33, 8.52, 42.21], [1.5, 6.32, 42.14], [-3.52, 3.84, 41.49], [-1.8, 5.83, 40.94], [0.96, 7.08, 40.62], [-4.04, 7.18, 40.08], [-2.29, 6.64, 39.4], [-5.22, 2.5, 39.45], [-3.37, 3.03, 39.47], [-0.63, 1.04, 38.78], [-0.85, 5.8, 38.26], [-2.83, 2.28, 37.91], [-3.05, 7.05, 37.39], [-3.0, 8.86, 36.7], [-5.19, 3.69, 36.73], [-1.38, 1.45, 36.77], [-5.01, 8.5, 36.09], [-0.61, 6.71, 35.55], [-1.86, 2.24, 35.22], [-2.83, 8.04, 34.68], [-1.08, 7.5, 34.0], [-4.0, 3.36, 34.05], [-2.15, 3.89, 34.07], [-2.11, 5.7, 33.38], [0.35, 6.67, 32.83], [-1.59, 3.11, 32.53], [-1.83, 7.89, 31.97], [0.9, 5.87, 31.3], [-1.24, 0.68, 31.33], [-2.86, 6.11, 31.34], [-1.11, 5.55, 30.7], [-3.35, 1.85, 30.11], [-3.34, 6.91, 29.79], [-5.68, 3.14, 29.18], [-4.03, 2.47, 28.59], [-2.89, 4.06, 28.44], [-3.68, 8.52, 28.5], [-0.82, 6.42, 28.03], [-3.44, 7.57, 27.03], [-5.71, 8.62, 46.42], [-8.08, 9.78, 45.54], [-6.1, 9.53, 45.04], [0.58, 3.42, 45.3], [2.31, 4.12, 44.76], [2.2, 5.87, 44.16], [-2.07, 4.95, 43.72], [-9.47, 8.96, 43.24], [-6.97, 10.0, 42.79], [-1.48, 4.21, 42.15], [0.36, 4.72, 42.21], [-7.91, 8.22, 42.14], [3.2, 5.74, 41.49], [0.89, 2.03, 40.94], [-8.45, 8.98, 40.62], [-1.35, 3.38, 40.08], [0.39, 2.84, 39.4], [1.5, 4.4, 39.45], [3.35, 4.93, 39.47], [-6.01, 8.64, 38.78], [-10.26, 7.7, 38.26], [-8.2, 9.88, 37.91], [-0.36, 3.25, 37.39], [-0.32, 5.06, 36.7], [1.53, 5.59, 36.73], [-6.76, 9.05, 36.77], [-2.33, 4.7, 36.09], [-10.02, 8.61, 35.55], [-7.23, 9.84, 35.22], [-0.14, 4.24, 34.68], [1.61, 3.7, 34.0], [2.71, 5.26, 34.05], [-11.56, 5.79, 34.07], [0.58, 1.89, 33.38], [-9.06, 8.58, 32.85], [-6.95, 10.75, 32.53], [0.86, 4.1, 32.0], [-8.46, 7.83, 31.3], [-6.61, 8.33, 31.36], [-0.17, 2.23, 31.41], [-10.52, 7.48, 30.7], [-8.68, 9.49, 30.09], [-0.69, 3.05, 29.85], [1.1, 5.07, 29.33], [2.68, 4.41, 28.56], [-0.1, 0.46, 28.41], [-1.07, 4.58, 28.68], [1.92, 2.75, 28.1], [-0.35, 4.01, 27.17]], "largest_force_eV_per_A": 0.017}, "notes_on_the_results": {"warnings": ["ScF₃'s bare levels, and so the dipole, are those of its partly filled plane, and may be far from a real surface's. So may the line-up, where the crystals hardly bond.", "The joined cell has rearranged, moving an atom of F in ScF₃ by 3.2 Å, and another search could end elsewhere.", "The crystals have begun to react or mix, and the values include that. These atoms have lost at least half of their shortest bonds to their own crystal, and are bonded to the other: 1 F of ScF₃ (from Sc to Nb).", "Alone, the slab of ScF₃ has rearranged, moving an atom of F by 1.5 Å. Its bare levels are that slab's, and the work is measured against it."]}, "run_times": ["structure search with the learned potential PET-MAD and D3 (259 atoms): 1,042 s on 16 vCPUs (AMD EPYC).", "r²SCAN+rVV10 potentials and edges of a bulk crystal in our DFT code, 2 runs (4 to 14 atoms): 6 to 8 s each on 16 vCPUs (AMD EPYC, Intel Xeon).", "HSE06 band edges of a bulk crystal in our DFT code, 2 runs (4 to 14 atoms): 5 to 19 s each on 16 vCPUs (AMD EPYC, Intel Xeon).", "r²SCAN+rVV10 relaxation of a slab in our DFT code, 3 runs (112 to 259 atoms): 109 to 645 s each on 16 vCPUs (AMD EPYC, Intel Xeon).", "r²SCAN+rVV10 single point of a slab in our DFT code, 3 runs (112 to 259 atoms): 54 to 454 s each on 16 vCPUs (AMD EPYC, Intel Xeon)."]}